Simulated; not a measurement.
{"series": "Wet etching of In(OH)₂(H₂O)–AsH₂ by H₂O₂, as an oxidant", "what_changes": "the number of explicit waters", "about": "These values are gathered from the members' own records, and the series may have further members that aren't given here. A pair of members is compared in the methods that have both. The methods disagree on it if two put it in opposite orders, each by more than any stated margin, and it's otherwise too close to tell if one is within that margin. Signs are counted likewise. A percentage is null where the mean size is within the margin. Agreement between methods doesn't show that they're right.", "quantities": [{"quantity": "the free-energy barrier at 25 °C, in kJ/mol, as the largest rise from the separate reactants, their complex or an intermediate", "methods_and_checks": ["Each cluster is a free molecule, whose name gives the bond that breaks after a dash, or as atoms 1 and 2 of its SMILES, and one step's rate isn't a film's etch rate. The functionals' values are def2-TZVPD single points by PySCF 2.15.1, in SMD water unless another continuum is named, on B3LYP-D4's structures, which a learned potential proposed, and with B3LYP-D4's vibrations. Any CCSD(T) is Psi4 1.11's DLPNO, with MP2's correction to the basis limit and ωB97M-V's solvation. The separate reactants are the cluster alone, and the etchant with its waters, each at 1 mol/L but for water, which is pure. Every method's barrier is along the path whose top is the lowest found by ωB97M-V, though it may start from a minimum beside that path, and every method's highest free energy is on that same path, which needn't be the lowest by the other methods. These calculations missed their check against measurements. ωB97M-V's barriers are 13 kJ/mol (17%) off on average for molecules in water, and order 49 of 53 clearly different pairs rightly, but its differences are about as far off as the measured ones are large. Against films' etch rates it's 27 kJ/mol (30%) off for Si, Ge and their compounds, and 44 (54%) too low for metals' oxides. It orders only 24 of 35 clear pairs of films rightly, and wrongly makes nitride faster than silica in dilute HF, and Ge slower than Si in H₂O₂.", "A metal starts with at most four neighbours here, fewer than it has in many solids, and so may react far more easily than its film. Its levels include its uptake of water, which is taken to be fast, so they aren't like for like with a nonmetal's. It can take up only the case's own few waters, which it shares with any second metal, so it may still have too few.", "In our oxidations by peroxides, ωB97M-V is on average 14 kJ/mol (about 12% of the barrier) above CCSD(T) at 100 highest saddles whose O–O is over 1.7 Å, by up to 49, but on average level with it at 292 shorter ones. So a barrier with a long O–O is probably too high, and its choice between two mechanisms with unlike O–O lengths is unreliable.", "The products' complex is the lowest oxidised form that was found, which may lie further steps beyond the last saddle."], "members": [{"member": "no further water molecules", "note": "Oxidation in several steps. Its record lists a doubt.", "ωB97M-V": 127.8, "PBE0-D3(BJ)": 100.5, "r²SCAN-D4": 72.2, "LC-ωPBE-D3(BJ)": 145.7, "CCSD(T)": 102.4, "ωB97M-V in C-PCM": 134.4}, {"member": "1 further water molecule", "note": "Oxidation in several steps.", "ωB97M-V": 120.3, "PBE0-D3(BJ)": 108.2, "r²SCAN-D4": 73.3, "LC-ωPBE-D3(BJ)": 138.4, "ωB97M-V in C-PCM": 128.9}, {"member": "2 further water molecules", "note": "Oxidation in several steps.", "ωB97M-V": 125.4, "r²SCAN-D4": 73.4, "LC-ωPBE-D3(BJ)": 153.5, "ωB97M-V in C-PCM": 121.8}, {"member": "3 further water molecules", "note": "Oxidation in several steps.", "ωB97M-V": 116.3, "PBE0-D3(BJ)": 105.2, "r²SCAN-D4": 70.4, "LC-ωPBE-D3(BJ)": 135.7, "CCSD(T)": 91.4, "ωB97M-V in C-PCM": 124.3}, {"member": "4 further water molecules", "note": "Oxidation in several steps. Its record lists a doubt.", "ωB97M-V": 123.7, "PBE0-D3(BJ)": 103.5, "r²SCAN-D4": 72.5, "LC-ωPBE-D3(BJ)": 139.8, "ωB97M-V in C-PCM": 133.0}, {"member": "6 further water molecules", "note": "Oxidation in several steps.", "ωB97M-V": 122.4, "r²SCAN-D4": 72.5, "LC-ωPBE-D3(BJ)": 153.9, "ωB97M-V in C-PCM": 115.4}]}, {"quantity": "the path's highest free energy above the separate reactants at 25 °C, in kJ/mol", "methods_and_checks": ["Each cluster is a free molecule, whose name gives the bond that breaks after a dash, or as atoms 1 and 2 of its SMILES, and one step's rate isn't a film's etch rate. The functionals' values are def2-TZVPD single points by PySCF 2.15.1, in SMD water unless another continuum is named, on B3LYP-D4's structures, which a learned potential proposed, and with B3LYP-D4's vibrations. Any CCSD(T) is Psi4 1.11's DLPNO, with MP2's correction to the basis limit and ωB97M-V's solvation. The separate reactants are the cluster alone, and the etchant with its waters, each at 1 mol/L but for water, which is pure. Every method's barrier is along the path whose top is the lowest found by ωB97M-V, though it may start from a minimum beside that path, and every method's highest free energy is on that same path, which needn't be the lowest by the other methods. These calculations missed their check against measurements. ωB97M-V's barriers are 13 kJ/mol (17%) off on average for molecules in water, and order 49 of 53 clearly different pairs rightly, but its differences are about as far off as the measured ones are large. Against films' etch rates it's 27 kJ/mol (30%) off for Si, Ge and their compounds, and 44 (54%) too low for metals' oxides. It orders only 24 of 35 clear pairs of films rightly, and wrongly makes nitride faster than silica in dilute HF, and Ge slower than Si in H₂O₂.", "A metal starts with at most four neighbours here, fewer than it has in many solids, and so may react far more easily than its film. Its levels include its uptake of water, which is taken to be fast, so they aren't like for like with a nonmetal's. It can take up only the case's own few waters, which it shares with any second metal, so it may still have too few.", "In our oxidations by peroxides, ωB97M-V is on average 14 kJ/mol (about 12% of the barrier) above CCSD(T) at 100 highest saddles whose O–O is over 1.7 Å, by up to 49, but on average level with it at 292 shorter ones. So a barrier with a long O–O is probably too high, and its choice between two mechanisms with unlike O–O lengths is unreliable.", "The products' complex is the lowest oxidised form that was found, which may lie further steps beyond the last saddle."], "members": [{"member": "no further water molecules", "ωB97M-V": 127.8, "PBE0-D3(BJ)": 98.7, "r²SCAN-D4": 65.2, "LC-ωPBE-D3(BJ)": 145.7, "CCSD(T)": 102.4, "ωB97M-V in C-PCM": 134.2}, {"member": "1 further water molecule", "ωB97M-V": 118.7, "PBE0-D3(BJ)": 97.0, "r²SCAN-D4": 58.9, "LC-ωPBE-D3(BJ)": 137.4, "ωB97M-V in C-PCM": 118.1}, {"member": "2 further water molecules", "ωB97M-V": 123.0, "r²SCAN-D4": 54.8, "LC-ωPBE-D3(BJ)": 152.2, "ωB97M-V in C-PCM": 109.8}, {"member": "3 further water molecules", "ωB97M-V": 107.7, "PBE0-D3(BJ)": 84.9, "r²SCAN-D4": 47.1, "LC-ωPBE-D3(BJ)": 125.0, "CCSD(T)": 89.4, "ωB97M-V in C-PCM": 101.9}, {"member": "4 further water molecules", "ωB97M-V": 102.8, "PBE0-D3(BJ)": 78.7, "r²SCAN-D4": 39.0, "LC-ωPBE-D3(BJ)": 118.2, "ωB97M-V in C-PCM": 94.7}, {"member": "6 further water molecules", "ωB97M-V": 96.7, "r²SCAN-D4": 33.3, "LC-ωPBE-D3(BJ)": 126.9, "ωB97M-V in C-PCM": 77.2}]}]}